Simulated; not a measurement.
{"material": "Pnma BaI₂(101) on R-3m Ge₄As₂Te₇(0001)", "family": "junctions of semiconductors and insulators", "design": {"substrate": "Ge4As2Te7", "film": "BaI2", "fit": 1}, "method": "One abrupt interface between two stoichiometric slabs in vacuum, at 0 K, with the film strained to the substrate. Indices are on the axes of each space group's standard setting. Each crystal was relaxed beforehand in r²SCAN+rVV10 in VASP. The learned potential PET-MAD ranked its faces and endings, and with D3 chose the arrangement, and but for magnetic metals and some other magnets set the film's thinning and inner displacements and each slab's far face, which DFT holds as they are. r²SCAN+rVV10 in our DFT code (PAW, 480 eV, dipole correction) relaxed up to 6 Å on each side of the interface, and the same atoms of each slab alone, for up to three pairs of endings. The values are those of the pair with the highest work of separation less the cost of its two cuts, which is the potential's. Band edges are those of the unstrained bulk crystals in HSE06, plus any spin–orbit shift, lined up by the atoms' potentials in each slab's middle, and followed to the interface along any field there. The spin–orbit shifts of Ge₄As₂Te₇ are HSE06's own, on that build. They're how far the whole zone's edges move, against the mean potential, when the coupling is turned on. The spin–orbit shifts of BaI₂ are from r²SCAN in VASP.", "check_against_measurements": {"summary": "The valence offsets were compared with published measurements on 103 pairs, whatever face was measured, and the conduction offsets on 40, many of them derived from measured gaps. They were 0.91 and 0.93 eV off (root mean square). Half of the valence offsets were within 0.38 eV, but 19 missed by over 1 eV, and the worst by 3.9 eV. Sorted afterwards, those with a face that is said to be made neutral by a partly filled plane, or with a warning of a field, did no better than predicting no change, and those with a gap of over 6 eV were about 1.2 eV off. The work and the dipole are unchecked. About a fifth of the library was added after this comparison: most of its magnets, ordered alloys and semimetals, every crystal of over 24 atoms, and those with Pr, Nd or a noble gas.", "properties": {"valence offset": {"bar": "missed, with a mean error in a change of 0.92 eV, against a bar of 0.35 and 1.76 for predicting no change", "least_change_taken_as_resolved": "0.95 eV"}, "conduction offset": {"bar": "missed, with a mean error in a change of 0.70 eV, against a bar of 0.35 and 1.42 for predicting no change", "least_change_taken_as_resolved": "0.95 eV"}}}, "known_limit": "Our DFT code often warns that a k-mesh, which is shifted off Γ, lacks the crystal's symmetry. For 107 bulk crystals with that warning, the HSE06 gaps were within 0.1 eV of VASP's. Its effect on the slabs is untested.", "warnings": ["Nothing tests how far the two crystals would react in time, or whether this interface could be grown. Other faces, endings or oxygen contents can give very different values."], "caution": "Some of these results are doubtful; see the notes after them.", "substrate": {"formula": "Ge4As2Te7", "space_group": "R-3m", "lattice_lengths_A": [4.142, 4.142, 70.963], "face": "(0001)", "cells_in_the_ending": 1, "outer_planes_before_relaxing": "Te, As at 1.5 Å", "on_the_relaxed_bare_face": "each element's outermost atom lies at a depth of 0.0 Å for Te, 1.5 Å for As and 5.0 Å for Ge", "hse06_gap_eV": 0.12, "r2scan_rvv10_gap_without_spin_orbit_coupling_eV": 0.11, "spin_orbit_coupling_included": true, "bare_ionisation_energy_eV": 4.47, "bare_electron_affinity_eV": 4.35}, "film": {"formula": "BaI2", "space_group": "Pnma", "lattice_lengths_A": [8.895, 5.285, 10.696], "face": "(101)", "cells_in_the_ending": 1, "outer_planes_before_relaxing": "I, Ba at 0.4 Å, I at 1.0 Å, I at 1.6 Å", "on_the_relaxed_bare_face": "each element's outermost atom lies at a depth of 0.0 Å for I and 1.4 Å for Ba", "note": "The lattice lengths are the unstrained crystal's, and the bare levels the strained film's.", "hse06_gap_eV": 3.9, "r2scan_rvv10_gap_without_spin_orbit_coupling_eV": 3.68, "spin_orbit_coupling_included": true, "bare_ionisation_energy_eV": 6.49, "bare_electron_affinity_eV": 2.59}, "fit": "2 cells of BaI₂(101) on 10 of Ge₄As₂Te₇(0001), with [010] along [41-50], in 148.6 Å² and 202 atoms; the film is strained by +4.8% and −3.6% in the plane and −0.4% along its normal", "values": {"valence_offset_eV": -1.46, "conduction_offset_eV": 2.32, "work_of_separation_J_per_m2": 0.24, "shortest_distance_across_A": 3.48, "interface_dipole_eV": 0.56, "alignment": "straddling (type I), with the lower conduction edge in Ge₄As₂Te₇ and the higher valence edge in Ge₄As₂Te₇"}, "standard_errors": {}, "definitions": {"valence_offset_eV": "The film's valence edge less the substrate's.", "conduction_offset_eV": "The film's conduction edge less the substrate's.", "work_of_separation_J_per_m2": "The energy to part the interface into two relaxed slabs, with the film still strained.", "shortest_distance_across_A": "The shortest distance between an atom of the substrate and one of the film.", "interface_dipole_eV": "How far joining raises the film's levels against the substrate's, from where a common vacuum level puts them."}, "search": ["the learned potential PET-MAD, with D3's dispersion, relaxed 48 placings of 3 pairs of endings, and has a work of separation of 0.26 J/m² for this one", "Ge₄As₂Te₇ ends, before relaxing and in one cell of its face, in Te, As at 1.5 Å", "BaI₂ ends, before relaxing and in one cell of its face, in I, Ba at 0.4 Å, I at 1.0 Å, I at 1.6 Å"], "other_endings": ["in the same DFT with BaI₂ ending in I, Ba at 1.4 Å, I at 2.0 Å, I at 2.6 Å, which ranks 0.05 J/m² behind: valence offset −1.72 eV, conduction offset +2.05 eV, dipole +0.43 eV and work of separation 0.17 J/m², with a bare ionisation energy of 6.63 eV for BaI₂ and I–Te nearest across (its joined cell's furthest atom, of I, moved 1.92 Å; less sure, for a rearranged joined cell)", "in the same DFT with BaI₂ ending in I, BaI at 2.3 Å, which ranks 0.12 J/m² behind: valence offset −2.64 eV, conduction offset +1.14 eV, dipole +0.22 eV and work of separation 0.11 J/m², with a bare ionisation energy of 7.33 eV for BaI₂ and I–Te nearest across (its joined cell's furthest atom, of I, moved 1.18 Å)"], "bonding": "shortest distance across 3.48 Å (I–Te, the film's atom first); contacts within 1.17 times their covalent radii and 0.7 Å of both atoms' shortest: Ba–Te 3.4 per nm² at 3.71–4.06 Å", "structure": {"cell_A": [[-2.071, 10.762, 0.0], [-12.427, -7.175, 0.0], [0.0, 0.0, 56.0]], "symbols": "Te As Te Ge Te Ge Te Ge Te Ge Te As Te Te As Te Ge Te Ge Te Ge Te Ge Te As Te Te As Te Ge Te Ge Te Ge Te Ge Te As Te Te As Te Ge Te Ge Te Ge Te Ge Te As Te Te As Te Ge Te Ge Te Ge Te Ge Te As Te Te As Te Ge Te Ge Te Ge Te Ge Te As Te Te As Te Ge Te Ge Te Ge Te Ge Te As Te Te As Te Ge Te Ge Te Ge Te Ge Te As Te Te As Te Ge Te Ge Te Ge Te Ge Te As Te Te As Te Ge Te Ge Te Ge Te Ge Te As Te I Ba I I I Ba Ba I I I Ba I I Ba I I I Ba Ba I I I Ba I I Ba I I I Ba Ba I I I Ba I I Ba I I I Ba Ba I I I Ba I I Ba I I I Ba Ba I I I Ba I I Ba I I I Ba Ba I I I Ba I", "substrate_atoms": 130, "positions_from_the_learned_potential_A": [[-6.21, -3.59, 6.67], [-10.35, -1.2, 8.21], [-8.28, -2.39, 10.04], [-10.36, -3.59, 11.71], [-10.36, -1.2, 13.5], [-8.28, -2.39, 15.21], [-10.36, -3.59, 16.98], [-10.36, -1.2, 18.74], [-8.28, -2.39, 20.45], [-8.28, -0.0, 22.24], [-10.38, -1.18, 23.91], [-8.29, -2.49, 25.72], [-12.41, -0.14, 27.31], [-8.28, 0.0, 6.67], [-12.43, 2.39, 8.21], [-10.35, 1.2, 10.04], [-12.43, 0.0, 11.71], [-12.43, 2.39, 13.5], [-10.36, 1.2, 15.21], [-12.43, -0.0, 16.98], [-12.43, 2.39, 18.74], [-10.36, 1.2, 20.45], [-10.36, 3.59, 22.24], [-12.39, 2.39, 23.93], [-10.41, 1.16, 25.79], [-0.05, 0.07, 27.32], [-4.14, 7.18, 6.67], [-6.21, -1.2, 8.21], [-6.21, 8.37, 10.04], [-6.21, -3.59, 11.71], [-6.21, -1.2, 13.5], [-4.14, -2.39, 15.21], [-8.28, 7.17, 16.98], [-6.21, -1.2, 18.74], [-6.21, 8.37, 20.45], [-4.14, -0.0, 22.24], [-6.18, -1.15, 23.9], [-6.2, 8.36, 25.83], [-8.28, -0.03, 27.29], [-4.14, 0.0, 6.67], [-8.28, 2.39, 8.21], [-6.21, 1.2, 10.04], [-8.28, 0.0, 11.71], [-8.28, 2.39, 13.5], [-6.21, 1.2, 15.21], [-8.28, 0.0, 16.98], [-8.28, 2.39, 18.74], [-6.21, 1.2, 20.45], [-6.21, 3.59, 22.24], [-8.3, 2.4, 23.92], [-6.2, 1.07, 25.79], [-10.28, 3.62, 27.32], [-6.21, 3.59, 6.67], [-10.35, 5.98, 8.21], [-8.28, 4.78, 10.04], [-10.36, 3.59, 11.71], [-8.28, -4.78, 13.5], [-8.28, 4.78, 15.21], [-10.36, 3.59, 16.98], [-10.36, 5.98, 18.74], [-8.28, 4.78, 20.45], [-8.28, 7.17, 22.24], [-8.32, -4.76, 23.88], [-8.27, 4.68, 25.72], [-10.26, -3.55, 27.28], [-12.43, -7.17, 6.67], [-4.14, 2.39, 8.21], [-2.07, 1.2, 10.04], [-4.14, 0.0, 11.71], [-4.14, 2.39, 13.5], [-2.07, 1.2, 15.21], [-4.14, 0.0, 16.98], [-4.14, 2.39, 18.74], [-2.07, 1.2, 20.45], [-2.07, 3.59, 22.24], [-4.16, 2.42, 23.9], [-1.98, 1.28, 25.78], [-6.3, 3.67, 27.26], [-2.07, 3.59, 6.67], [-6.21, 5.98, 8.21], [-4.14, 4.78, 10.04], [-6.21, 3.59, 11.71], [-6.21, 5.98, 13.5], [-4.14, 4.78, 15.21], [-6.21, 3.59, 16.98], [-6.21, 5.98, 18.74], [-4.14, 4.78, 20.45], [-4.14, 7.17, 22.24], [-6.22, 6.0, 23.85], [-4.09, 4.8, 25.74], [-6.29, -3.56, 27.3], [-10.35, 3.59, 6.67], [-12.43, -4.78, 8.21], [-12.42, 4.78, 10.04], [-12.43, -7.17, 11.71], [-12.43, -4.78, 13.5], [-10.36, -5.98, 15.21], [0.0, 0.0, 16.98], [-12.43, -4.78, 18.74], [-12.43, 4.78, 20.45], [-10.36, -3.59, 22.24], [-12.43, -4.85, 23.93], [-10.37, -5.93, 25.78], [-2.14, 3.65, 27.3], [-10.35, -3.59, 6.67], [-2.07, 5.98, 8.21], [-12.42, -2.39, 10.04], [-2.07, 3.59, 11.71], [-2.07, 5.98, 13.5], [-12.43, -2.39, 15.21], [-2.07, 3.59, 16.98], [-2.07, 5.98, 18.74], [-12.43, -2.39, 20.45], [-12.43, -0.0, 22.24], [-2.07, 5.98, 23.94], [-12.42, -2.34, 25.77], [-4.09, 7.22, 27.32], [-12.43, 0.0, 6.67], [-4.14, 9.57, 8.21], [-2.07, 8.37, 10.04], [-4.14, 7.17, 11.71], [-2.07, -1.2, 13.5], [-2.07, 8.37, 15.21], [-4.14, 7.17, 16.98], [-4.14, 9.57, 18.74], [-2.07, 8.37, 20.45], [-2.07, 10.76, 22.24], [-4.12, 9.56, 23.94], [-2.16, 8.42, 25.78], [-4.19, -0.07, 27.35], [-1.33, 4.89, 49.33], [-6.25, 2.22, 48.43], [-7.63, -0.83, 49.0], [-10.86, 1.35, 47.57], [-3.84, -0.1, 47.41], [-1.74, 7.64, 47.28], [-9.42, -1.14, 45.58], [-7.14, 1.95, 45.27], [-12.81, -1.8, 44.97], [-2.97, 2.5, 44.53], [-4.49, -0.52, 43.89], [-10.76, 1.45, 43.47], [-7.57, -0.88, 42.44], [-13.84, 1.09, 42.01], [-1.93, -0.15, 41.51], [-5.47, 2.19, 40.85], [-11.4, -1.35, 40.51], [-8.94, 1.63, 40.44], [-3.88, -0.34, 38.66], [-1.42, 2.65, 38.58], [-7.36, -0.89, 38.25], [-10.89, 1.45, 37.59], [-12.44, -1.58, 37.08], [-5.26, 2.18, 36.66], [-2.06, -0.15, 35.63], [-8.34, 1.83, 35.2], [-9.84, -1.2, 34.65], [-13.48, 1.26, 34.18], [-5.72, -0.72, 33.7], [-3.44, 2.45, 33.52], [-11.99, -0.97, 31.92], [-8.96, 1.17, 31.62], [-2.03, -0.17, 31.49], [-5.19, 2.27, 30.5], [-6.41, -0.97, 30.35], [-12.5, 1.98, 30.07], [-2.37, 10.27, 49.33], [-7.28, 7.6, 48.43], [-8.67, 4.55, 49.0], [-9.83, -4.03, 47.57], [-4.87, 5.28, 47.41], [-0.7, 2.26, 47.28], [-10.46, 4.24, 45.58], [-6.11, -3.43, 45.27], [-13.85, 3.58, 44.97], [-4.01, 7.89, 44.53], [-5.52, 4.86, 43.89], [-9.73, -3.93, 43.47], [-8.6, 4.5, 42.44], [-12.81, -4.29, 42.01], [-2.97, 5.23, 41.51], [-6.5, 7.57, 40.85], [-12.43, 4.03, 40.51], [-7.91, -3.75, 40.44], [-4.92, 5.05, 38.66], [-2.46, 8.03, 38.58], [-8.39, 4.49, 38.25], [-9.85, -3.93, 37.59], [-13.48, 3.8, 37.08], [-6.29, 7.56, 36.66], [-3.1, 5.23, 35.63], [-7.3, -3.55, 35.2], [-10.87, 4.18, 34.6], [-12.49, -4.0, 34.29], [-6.89, 4.73, 33.68], [-4.52, 7.76, 33.57], [-11.26, -6.38, 32.2], [-8.26, -3.9, 31.5], [-2.85, 5.48, 31.55], [-6.21, 7.27, 30.48], [-8.03, 4.36, 30.43], [-12.28, -3.92, 30.14]], "relaxed_positions_A": [[-6.21, -3.59, 6.67], [-10.35, -1.2, 8.21], [-8.28, -2.39, 10.04], [-10.36, -3.59, 11.71], [-10.36, -1.2, 13.5], [-8.28, -2.39, 15.21], [-10.36, -3.59, 16.98], [-10.36, -1.2, 18.74], [-8.28, -2.39, 20.45], [-8.28, 0.0, 22.24], [-10.38, -1.18, 23.92], [-8.29, -2.5, 25.74], [-12.41, -0.12, 27.3], [-8.28, 0.0, 6.67], [-12.43, 2.39, 8.21], [-10.35, 1.2, 10.04], [-12.43, 0.0, 11.71], [-12.43, 2.39, 13.5], [-10.36, 1.2, 15.21], [-12.43, 0.0, 16.98], [-12.43, 2.39, 18.74], [-10.36, 1.2, 20.45], [-10.36, 3.59, 22.24], [-12.39, 2.39, 23.94], [-10.43, 1.17, 25.77], [-0.03, 0.07, 27.33], [-4.14, 7.18, 6.67], [-6.21, -1.2, 8.21], [-6.21, 8.37, 10.04], [-6.21, -3.59, 11.71], [-6.21, -1.2, 13.5], [-4.14, -2.39, 15.21], [-8.28, 7.17, 16.98], [-6.21, -1.2, 18.74], [-6.21, 8.37, 20.45], [-4.14, 0.0, 22.24], [-6.18, -1.16, 23.91], [-6.2, 8.37, 25.85], [-8.28, -0.06, 27.29], [-4.14, 0.0, 6.67], [-8.28, 2.39, 8.21], [-6.21, 1.2, 10.04], [-8.28, 0.0, 11.71], [-8.28, 2.39, 13.5], [-6.21, 1.2, 15.21], [-8.28, 0.0, 16.98], [-8.28, 2.39, 18.74], [-6.21, 1.2, 20.45], [-6.21, 3.59, 22.24], [-8.3, 2.39, 23.94], [-6.21, 1.05, 25.81], [-10.29, 3.59, 27.31], [-6.21, 3.59, 6.67], [-10.35, 5.98, 8.21], [-8.28, 4.78, 10.04], [-10.36, 3.59, 11.71], [-8.28, -4.78, 13.5], [-8.28, 4.78, 15.21], [-10.36, 3.59, 16.98], [-10.36, 5.98, 18.74], [-8.28, 4.78, 20.45], [-8.28, 7.17, 22.24], [-8.32, -4.76, 23.89], [-8.27, 4.66, 25.72], [-10.26, -3.56, 27.29], [-12.43, -7.17, 6.67], [-4.14, 2.39, 8.21], [-2.07, 1.2, 10.04], [-4.14, 0.0, 11.71], [-4.14, 2.39, 13.5], [-2.07, 1.2, 15.21], [-4.14, 0.0, 16.98], [-4.14, 2.39, 18.74], [-2.07, 1.2, 20.45], [-2.07, 3.59, 22.24], [-4.15, 2.42, 23.91], [-1.97, 1.29, 25.78], [-6.29, 3.65, 27.26], [-2.07, 3.59, 6.67], [-6.21, 5.98, 8.21], [-4.14, 4.78, 10.04], [-6.21, 3.59, 11.71], [-6.21, 5.98, 13.5], [-4.14, 4.78, 15.21], [-6.21, 3.59, 16.98], [-6.21, 5.98, 18.74], [-4.14, 4.78, 20.45], [-4.14, 7.17, 22.24], [-6.23, 5.99, 23.86], [-4.08, 4.8, 25.74], [-6.28, -3.59, 27.3], [-10.35, 3.59, 6.67], [-12.43, -4.78, 8.21], [-12.42, 4.78, 10.04], [-12.43, -7.17, 11.71], [-12.43, -4.78, 13.5], [-10.36, -5.98, 15.21], [0.0, 0.0, 16.98], [-12.43, -4.78, 18.74], [-12.43, 4.78, 20.45], [-10.36, -3.59, 22.24], [-12.44, -4.84, 23.95], [-10.37, -5.95, 25.8], [-2.12, 3.65, 27.31], [-10.35, -3.59, 6.67], [-2.07, 5.98, 8.21], [-12.42, -2.39, 10.04], [-2.07, 3.59, 11.71], [-2.07, 5.98, 13.5], [-12.43, -2.39, 15.21], [-2.07, 3.59, 16.98], [-2.07, 5.98, 18.74], [-12.43, -2.39, 20.45], [-12.43, 0.0, 22.24], [-2.08, 5.98, 23.95], [-12.42, -2.34, 25.78], [-4.09, 7.21, 27.32], [-12.43, 0.0, 6.67], [-4.14, 9.57, 8.21], [-2.07, 8.37, 10.04], [-4.14, 7.17, 11.71], [-2.07, -1.2, 13.5], [-2.07, 8.37, 15.21], [-4.14, 7.17, 16.98], [-4.14, 9.57, 18.74], [-2.07, 8.37, 20.45], [-2.07, 10.76, 22.24], [-4.13, 9.56, 23.97], [-2.16, 8.42, 25.79], [-4.18, -0.07, 27.36], [-1.32, 4.89, 49.34], [-6.24, 2.22, 48.44], [-7.62, -0.83, 49.0], [-10.85, 1.35, 47.58], [-3.83, -0.1, 47.41], [-1.73, 7.64, 47.29], [-9.41, -1.14, 45.58], [-7.13, 1.95, 45.28], [-12.8, -1.8, 44.98], [-2.96, 2.51, 44.53], [-4.48, -0.52, 43.9], [-10.75, 1.45, 43.48], [-7.56, -0.88, 42.45], [-13.83, 1.09, 42.02], [-1.92, -0.15, 41.51], [-5.46, 2.19, 40.85], [-11.39, -1.35, 40.52], [-8.93, 1.63, 40.44], [-3.87, -0.33, 38.66], [-1.41, 2.65, 38.59], [-7.35, -0.89, 38.26], [-10.88, 1.45, 37.59], [-12.43, -1.58, 37.09], [-5.25, 2.18, 36.66], [-2.05, -0.15, 35.63], [-8.33, 1.83, 35.21], [-9.83, -1.2, 34.67], [-13.45, 1.25, 34.22], [-5.72, -0.71, 33.74], [-3.43, 2.45, 33.53], [-11.97, -0.98, 31.92], [-8.97, 1.18, 31.63], [-2.03, -0.15, 31.51], [-5.19, 2.29, 30.51], [-6.39, -0.95, 30.39], [-12.53, 1.98, 30.08], [-2.36, 10.27, 49.34], [-7.27, 7.61, 48.44], [-8.66, 4.55, 49.0], [-9.82, -4.03, 47.58], [-4.86, 5.28, 47.41], [-0.69, 2.26, 47.29], [-10.45, 4.25, 45.58], [-6.1, -3.43, 45.28], [-13.84, 3.58, 44.98], [-4.0, 7.89, 44.53], [-5.51, 4.86, 43.9], [-9.72, -3.93, 43.48], [-8.59, 4.5, 42.45], [-12.8, -4.29, 42.02], [-2.96, 5.24, 41.51], [-6.49, 7.57, 40.85], [-12.42, 4.03, 40.52], [-7.9, -3.75, 40.44], [-4.91, 5.05, 38.66], [-2.45, 8.03, 38.59], [-8.38, 4.49, 38.26], [-9.84, -3.93, 37.59], [-13.47, 3.8, 37.09], [-6.28, 7.56, 36.66], [-3.09, 5.23, 35.63], [-7.29, -3.55, 35.21], [-10.85, 4.18, 34.6], [-12.46, -4.03, 34.34], [-6.87, 4.72, 33.71], [-4.5, 7.77, 33.57], [-11.25, -6.38, 32.21], [-8.26, -3.87, 31.53], [-2.84, 5.47, 31.58], [-6.22, 7.27, 30.5], [-8.03, 4.36, 30.45], [-12.27, -3.93, 30.15]], "largest_force_eV_per_A": 0.031}, "notes_on_the_results": {"warnings": ["Spin–orbit coupling may close or invert Ge₄As₂Te₇'s gap, so its edges may be out by a few tenths of an eV.", "Alone, the slab of BaI₂ has rearranged, moving an atom of I by 3.1 Å. Its bare levels are that slab's, and the work is measured against it.", "The comparison with measurements had no search of the whole zone, and took every spin–orbit shift from r²SCAN, so it doesn't test how the edges of Ge₄As₂Te₇ are found here."]}, "run_times": ["structure search with the learned potential PET-MAD and D3 (202 atoms): 301 s on 16 vCPUs (AMD EPYC).", "r²SCAN+rVV10 potentials and edges of a bulk crystal in our DFT code, 2 runs (12 to 13 atoms): 6 to 8 s each on 16 vCPUs (AMD EPYC).", "HSE06 band edges of a bulk crystal in our DFT code, 2 runs (12 to 13 atoms): 20 to 43 s each on 16 vCPUs (AMD EPYC).", "r²SCAN+rVV10 relaxation of a slab in our DFT code, 7 runs (72 to 202 atoms): 104 to 1,229 s each on 16 vCPUs (AMD EPYC, Intel Xeon).", "r²SCAN+rVV10 single point of a slab in our DFT code, 7 runs (72 to 202 atoms): 52 to 1,306 s each on 16 vCPUs (AMD EPYC, Intel Xeon).", "HSE06 band edges of Ge₄As₂Te₇, at listed points and over the zone, in our DFT code (13 atoms): 103 s on 16 vCPUs (AMD EPYC).", "HSE06 band edges of Ge₄As₂Te₇ over the zone, without and with spin–orbit coupling, each started from r²SCAN, in our DFT code (13 atoms): 436 s on 16 vCPUs (Intel Xeon).", "HSE06 band edges of BaI₂, at listed points and over the zone, in our DFT code (12 atoms): 26 s on 16 vCPUs (AMD EPYC)."]}